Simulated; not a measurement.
{"reaction": "RuCl4 + Si2H6 → Ru(SiH3)2Cl4", "what": "Oxidative addition in the gas: the metal inserts into the Si–SiH3 bond of Si2H6.", "about": "One reaction of two uncharged molecules in the gas. The first is a precursor for atomic layer or chemical vapour deposition, a fragment of one or the product of its earlier exchanges, and the other a co-reactant, etchant, by-product or radical that it may meet. Such reactions run where doses overlap, and are only analogues of those on a surface. The reaction was listed by rule, so the same pair may react faster in another way, and its molecules may never have been made. Each is taken as a monomer, though some, such as BH3 and many of Al's, dimerise. Formulas show which atoms are joined, and no multiple bonds.", "method": {"program": "PySCF 2.15.1, in Gaussian basis sets with density fitting. Elements beyond Kr have scalar-relativistic core potentials, and lighter ones no relativity.", "search": "The learned potential OrbMol-v2 searched each molecule's shapes, conformers and spins. It sought the path from random guesses with the bonds half made, and by drawing the free molecules together, and followed each saddle down on both sides. Isomers of one complex are taken to interconvert freely.", "structures": "The lowest few forms of each molecule and the lowest path's saddles were relaxed in ωB97X-D3(BJ), in def2-TZVP with def2-SVP on C and H. So were that path's intermediates, and the reactants' complex and the deepest one where the potential binds them by over 34 kJ/mol, in one whole spin. That functional also gave the harmonic vibrations (by finite differences), the dipoles, the Mayer bond orders and the Hirshfeld charges, whose free atoms are spherical, spin-restricted Hartree–Fock ones."}, "no_result": "No minimum was found in which Ru(SiH3)2Cl4 stays as it's written. In ωB97X-D3(BJ) the lowest of its 6 starts relaxed to a form in which a new Cl–Si bond has formed. So no path was sought.", "run_times": ["search over shapes, conformers and spins, with the learned potential OrbMol-v2, 3 runs (5 to 13 atoms): 16 to 76 s each on 4 vCPUs (AMD EPYC, Intel Xeon).", "ωB97X-D3(BJ) relaxations and vibrations, and single points in four functionals, in PySCF (5 atoms): 3,400 s on 16 vCPUs (AMD EPYC).", "ωB97X-D3(BJ) relaxations and vibrations, and single points in four functionals, in PySCF (8 atoms): 60 s on 4 vCPUs (AMD EPYC).", "ωB97X-D3(BJ) relaxations and vibrations, and single points in four functionals, in PySCF (13 atoms): 14,463 s on 8 vCPUs (Intel Xeon)."]}